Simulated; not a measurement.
{"series": "Adsorption of the compounds MH3 on bare monoclinic HfO₂(-111)", "what_changes": "the central atom M", "about": "These values are gathered from the members' own records, and the series may have further members that aren't given here. A pair of members is compared in the methods that have both. The methods disagree on it if two put it in opposite orders, each by more than any stated margin, and it's otherwise too close to tell if one is within that margin. Signs are counted likewise. A percentage is null where the mean size is within the margin. Agreement between methods doesn't show that they're right.", "quantities": [{"quantity": "adsorption energy, in eV", "methods_and_checks": ["Plane-wave PAW DFT, with one adsorbate in a periodic slab's cell. A learned potential proposed the poses, r²SCAN+rVV10 relaxed the best, and the other functionals took its lowest structure, which they relaxed again on metals and left as it was elsewhere, so another form may be lower in them. Each value is for the lowest structure found in which the adsorbate stays whole, counted from the clean slab and the free adsorbate, and is negative for binding. A member that reacted in every start, or in effect in its lowest structure, is missing. Reactions weren't searched for and no barrier was calculated, so a member with no remark on a lower product may be only metastable too. Members can also differ in their cell, as each one's coverage shows, and unlike surfaces in their slab's thickness and in how fully they're ended."], "members": [{"member": "BH3", "note": "0.8 per nm²; B bonded to the surface's O at 1.48 Å; counted from the monomer, though its vapour can be largely dimers; its class is unchecked against measurements", "r²SCAN+rVV10": -2.4, "rev-vdW-DF2": -2.16, "RPBE-D3": -2.01, "HSE06-D3": -2.48, "ωB97M-V": -2.24}, {"member": "PH3", "note": "0.8 per nm²; P bonded to the surface's Hf at 2.83 Å; its class is unchecked against measurements", "r²SCAN+rVV10": -0.77, "rev-vdW-DF2": -0.68, "RPBE-D3": -0.65, "HSE06-D3": -0.86, "ωB97M-V": -0.76}, {"member": "AsH3", "note": "0.8 per nm²; As bonded to the surface's Hf at 2.97 Å; its class is unchecked against measurements", "r²SCAN+rVV10": -0.64, "rev-vdW-DF2": -0.53, "RPBE-D3": -0.55, "HSE06-D3": -0.76, "ωB97M-V": -0.67}], "agreement": {"margin": 0.05, "all methods": {"on_each_member's_sign": {"agree": 3, "disagree": 0}, "on_each_pair's_order": {"agree": 3, "disagree": 0}}, "rev-vdW-DF2 against r²SCAN+rVV10": {"on_each_member's_sign": {"agree": 3, "disagree": 0}, "on_each_pair's_order": {"agree": 3, "disagree": 0}, "mean_difference": 0.147, "mean_absolute_difference_as_percent_of_the_mean_size": 11.5, "mean_absolute_difference_in_changes_between_members_as_percent_of_their_mean_size": 8.5}, "RPBE-D3 against r²SCAN+rVV10": {"on_each_member's_sign": {"agree": 3, "disagree": 0}, "on_each_pair's_order": {"agree": 3, "disagree": 0}, "mean_difference": 0.2, "mean_absolute_difference_as_percent_of_the_mean_size": 15.7, "mean_absolute_difference_in_changes_between_members_as_percent_of_their_mean_size": 17.0}, "HSE06-D3 against r²SCAN+rVV10": {"on_each_member's_sign": {"agree": 3, "disagree": 0}, "on_each_pair's_order": {"agree": 3, "disagree": 0}, "mean_difference": -0.0967, "mean_absolute_difference_as_percent_of_the_mean_size": 7.6, "mean_absolute_difference_in_changes_between_members_as_percent_of_their_mean_size": 2.3}, "ωB97M-V against r²SCAN+rVV10": {"on_each_member's_sign": {"agree": 3, "disagree": 0}, "on_each_pair's_order": {"agree": 3, "disagree": 0}, "mean_difference": 0.0467, "mean_absolute_difference_as_percent_of_the_mean_size": 5.2, "mean_absolute_difference_in_changes_between_members_as_percent_of_their_mean_size": 10.8}}}]}